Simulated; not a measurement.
{"series": "Ordered monolayers: R = 1H,1H,2H,2H-perfluorodecyl; bare GaN(10-10); 2.43 molecules per nm²", "what_changes": "the head", "about": "These values are gathered from the members' own records, and the series may have further members that aren't given here. A pair of members is compared in the methods that have both. The methods disagree on it if two put it in opposite orders, each by more than any stated margin, and it's otherwise too close to tell if one is within that margin. Signs are counted likewise. A percentage is null where the mean size is within the margin. Agreement between methods doesn't show that they're right.", "quantities": [{"quantity": "the energy of the equation, per molecule, in eV", "methods_and_checks": ["Plane-wave PAW DFT in VASP 6.6.1, at 0 K with no vibrations. rev-vdW-DF2 relaxed the structures, and r²SCAN+rVV10, optB88-vdW and BEEF-vdW are single points on those. These calculations missed our marks against measured monolayers, as their changes of work function are off by 69 to 87%, mostly too negative, and their energies are unchecked. A second, harder search of 55 random layers found a packing over 0.1 eV lower for 3 of them, by up to 0.3 eV (16%). It moved their changes of work function, which depend strongly on the packing, by about 0.14 eV (12%) on average, and by up to 1.6 eV."], "members": [{"member": "R–COOH → RCOO* + H*", "rev-vdW-DF2": -4.09, "r²SCAN+rVV10": -4.57, "optB88-vdW": -4.66, "BEEF-vdW": -4.03}, {"member": "R–NH₂ → RNH₂*", "note": "Protons moved as it relaxed. In each cell the molecules have given 2 to the face, where by the equation they give none. The values are of the relaxed structure.", "rev-vdW-DF2": -2.79, "r²SCAN+rVV10": -3.14, "optB88-vdW": -3.33, "BEEF-vdW": -2.69}, {"member": "R–OH → RO* + H*", "rev-vdW-DF2": -3.05, "r²SCAN+rVV10": -3.47, "optB88-vdW": -3.61, "BEEF-vdW": -3.03}, {"member": "R–PO(OH)₂ → RPO₃H* + H*", "note": "Protons moved as it relaxed. In each cell the molecules have given 4 to the face, where by the equation they give 2. The values are of the relaxed structure.", "rev-vdW-DF2": -5.69, "r²SCAN+rVV10": -6.27, "optB88-vdW": -6.34, "BEEF-vdW": -5.53}, {"member": "R–SH → RS* + H*", "rev-vdW-DF2": -3.39, "r²SCAN+rVV10": -3.74, "optB88-vdW": -3.92, "BEEF-vdW": -3.36}, {"member": "R–SO₃H → RSO₃* + H*", "rev-vdW-DF2": -4.39, "r²SCAN+rVV10": -4.92, "optB88-vdW": -5.01, "BEEF-vdW": -4.26}], "agreement": {"margin": 0.1, "all methods": {"on_each_member's_sign": {"agree": 6, "disagree": 0}, "on_each_pair's_order": {"agree": 15, "disagree": 0}}, "r²SCAN+rVV10 against rev-vdW-DF2": {"on_each_member's_sign": {"agree": 6, "disagree": 0}, "on_each_pair's_order": {"agree": 15, "disagree": 0}, "mean_difference": -0.452, "mean_absolute_difference_as_percent_of_the_mean_size": 11.6, "mean_absolute_difference_in_changes_between_members_as_percent_of_their_mean_size": 9.1}, "optB88-vdW against rev-vdW-DF2": {"on_each_member's_sign": {"agree": 6, "disagree": 0}, "on_each_pair's_order": {"agree": 15, "disagree": 0}, "mean_difference": -0.578, "mean_absolute_difference_as_percent_of_the_mean_size": 14.8, "mean_absolute_difference_in_changes_between_members_as_percent_of_their_mean_size": 4.4}, "BEEF-vdW against rev-vdW-DF2": {"on_each_member's_sign": {"agree": 6, "disagree": 0}, "on_each_pair's_order": {"agree": 15, "disagree": 0}, "mean_difference": 0.0833, "mean_absolute_difference_as_percent_of_the_mean_size": 2.1, "mean_absolute_difference_in_changes_between_members_as_percent_of_their_mean_size": 5.4}}}, {"quantity": "the change of work function, in eV", "methods_and_checks": ["Plane-wave PAW DFT in VASP 6.6.1, at 0 K with no vibrations. rev-vdW-DF2 relaxed the structures, and r²SCAN+rVV10, optB88-vdW and BEEF-vdW are single points on those. These calculations missed our marks against measured monolayers, as their changes of work function are off by 69 to 87%, mostly too negative, and their energies are unchecked. A second, harder search of 55 random layers found a packing over 0.1 eV lower for 3 of them, by up to 0.3 eV (16%). It moved their changes of work function, which depend strongly on the packing, by about 0.14 eV (12%) on average, and by up to 1.6 eV."], "members": [{"member": "R–COOH → RCOO* + H*", "rev-vdW-DF2": -0.07, "r²SCAN+rVV10": -0.04, "optB88-vdW": -0.05, "BEEF-vdW": 0.02}, {"member": "R–NH₂ → RNH₂*", "note": "Protons moved as it relaxed. In each cell the molecules have given 2 to the face, where by the equation they give none. The values are of the relaxed structure.", "rev-vdW-DF2": 0.1, "r²SCAN+rVV10": 0.16, "optB88-vdW": 0.11, "BEEF-vdW": 0.2}, {"member": "R–OH → RO* + H*", "rev-vdW-DF2": -0.1, "r²SCAN+rVV10": -0.05, "optB88-vdW": -0.1, "BEEF-vdW": -0.02}, {"member": "R–PO(OH)₂ → RPO₃H* + H*", "note": "Protons moved as it relaxed. In each cell the molecules have given 4 to the face, where by the equation they give 2. The values are of the relaxed structure.", "rev-vdW-DF2": 1.27, "r²SCAN+rVV10": 1.39, "optB88-vdW": 1.29, "BEEF-vdW": 1.43}, {"member": "R–SH → RS* + H*", "rev-vdW-DF2": 0.2, "r²SCAN+rVV10": 0.26, "optB88-vdW": 0.21, "BEEF-vdW": 0.29}, {"member": "R–SO₃H → RSO₃* + H*", "rev-vdW-DF2": -0.09, "r²SCAN+rVV10": -0.03, "optB88-vdW": -0.08, "BEEF-vdW": 0.01}], "agreement": {"margin": 0.3, "all methods": {"on_each_member's_sign": {"agree": 1, "disagree": 0, "too_close_to_tell": 5}, "on_each_pair's_order": {"agree": 5, "disagree": 0, "too_close_to_tell": 10}}, "r²SCAN+rVV10 against rev-vdW-DF2": {"on_each_member's_sign": {"agree": 1, "disagree": 0, "too_close_to_tell": 5}, "on_each_pair's_order": {"agree": 5, "disagree": 0, "too_close_to_tell": 10}, "mean_difference": 0.0633, "mean_absolute_difference_as_percent_of_the_mean_size": 20.8, "mean_absolute_difference_in_changes_between_members_as_percent_of_their_mean_size": 6.1}, "optB88-vdW against rev-vdW-DF2": {"on_each_member's_sign": {"agree": 1, "disagree": 0, "too_close_to_tell": 5}, "on_each_pair's_order": {"agree": 5, "disagree": 0, "too_close_to_tell": 10}, "mean_difference": 0.0117, "mean_absolute_difference_as_percent_of_the_mean_size": 3.8, "mean_absolute_difference_in_changes_between_members_as_percent_of_their_mean_size": 1.6}, "BEEF-vdW against rev-vdW-DF2": {"on_each_member's_sign": {"agree": 1, "disagree": 0, "too_close_to_tell": 5}, "on_each_pair's_order": {"agree": 5, "disagree": 0, "too_close_to_tell": 10}, "mean_difference": 0.103, "mean_absolute_difference_as_percent_of_the_mean_size": 33.9, "mean_absolute_difference_in_changes_between_members_as_percent_of_their_mean_size": 5.6}}}]}